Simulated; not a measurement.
{"property": "segregation of a dopant, solute or vacancy to a planar fault", "host": "GaSb", "host_structure": "zinc-blende", "fault": "antiphase boundary on (1 1 0)", "guest": "Cd on a site of Ga, at a charge of −1", "series": ["Guests on sites of Ga at the antiphase boundary on (1 1 0) in zinc-blende GaSb"], "definition": "A segregation energy is that of the cell with the guest at a site, less that with it at the reference, 7.6 Å from the fault's middle. A negative one means that the fault binds the guest. The two elements change places across the boundary, so that as built like atoms bond, as many of each. The cell has a uniform background of opposite charge, and no free carriers. The record is for this charge alone, which needn't be the stable one.", "method": "r²SCAN in VASP 6.6.1, with plane waves and PAW, in a fixed periodic cell of 128 sites, in which the faults lie 17 Å apart and the guest 10.6 Å from its images. The learned potential PET-MAD, which knows no charge, relaxed 16 starts, with the guest or its neighbours pushed off each site. r²SCAN relaxed every atom, from each ideal site, shaken and without symmetry. It took the PAW files Sb_GW, Ga and Cd, and our own optimiser moved the atoms. Any Bader charges are critic2's, on VASP's grid, and any moments are within the PAW spheres. The plane waves had a cutoff of 350 eV, with Gaussian smearing of 0.01 eV, and energies are taken to zero width. The k-mesh was 2×2×1, shifted off Γ. Each final structure was run with and without spin, unless it had closed shells and a gap of over 0.4 eV, and the lower state kept. HSE06 and PBEsol repeated the main sites as single points on r²SCAN's structures, at 350 and 350 eV. The structures were scaled by 0.999 for PBEsol, which brings the pure host to that functional's own volume. HSE06 began from r²SCAN's spin, at the one k-point (¼, ¼, ¼) and with a coarser grid for the orbitals, and its energies add r²SCAN's change from those to its own mesh and grid. There is no spin–orbit coupling, and no vibration or temperature. Neighbours are listed out to 3.24 Å, or to 1.22 times the nearest one's distance if that is more. The clean fault's and the perfect crystal's values are from smaller cells, with their own meshes and cutoffs. VASP's warning BRMIX is harmless where it comes from starting a charged cell with neutral atoms' densities.", "known_errors": "No segregation energy has been checked against a measurement. Wider or longer cells moved ten guests' energies by 0.003 eV (3%) on average, and at most by 0.019. A search with about three times the starts, and harder shakes, changed one of 32 cases drawn at random by over 0.01 eV: an interstitial H, by 0.08. None of those guests had a lone pair. Any checks and tests that are quoted were made in another program, our DFT code, on like cells. On 33 cases in semiconductors, the two programs' segregation energies differed on average by 0.005 eV (2%) in r²SCAN and 0.004 (2%) in HSE06, and at most by 0.04 of 1.5 eV.", "segregation_energy_on_the_site_nearest_the_fault's_middle_eV": {"r2SCAN": 0.266, "HSE06": 0.281, "PBEsol": 0.21}, "agreement": "The methods agree on the sign. They span 0.071, or 28% of their mean size.", "lowest_site_near_the_fault": {"height_ang": -3.27, "segregation_energy_eV": {"r2SCAN": -0.027, "HSE06": -0.03, "PBEsol": -0.028}}, "sites": [{"height_ang": -0.99, "segregation_energy_eV": {"r2SCAN": 0.266, "HSE06": 0.281, "PBEsol": 0.21}, "r2SCAN": {"without_the_guest": {"neighbours_ang": "1 Ga at 2.433, 3 Sb at 2.671"}, "neighbours_ang": "1 Ga at 2.508, 3 Sb at 2.764", "move_off_the_site_ang": 0.04, "bader_charge_e": 0.2, "gap_on_a_mesh_that_misses_the_band_edges_eV": 0.92}}, {"height_ang": -3.27, "segregation_energy_eV": {"r2SCAN": -0.027, "HSE06": -0.03, "PBEsol": -0.028}, "r2SCAN": {"without_the_guest": {"neighbours_ang": "2 Sb at 2.652, 1 Sb at 2.658, 1 Sb at 2.670"}, "neighbours_ang": "2 Sb at 2.751, 1 Sb at 2.760, 1 Sb at 2.774", "move_off_the_site_ang": 0.02, "bader_charge_e": 0.3, "gap_on_a_mesh_that_misses_the_band_edges_eV": 1.03}}, {"height_ang": -5.43, "segregation_energy_eV": {"r2SCAN": 0.012}, "r2SCAN": {"without_the_guest": {"neighbours_ang": "4 Sb at 2.655"}, "neighbours_ang": "3 Sb at 2.754, 1 Sb at 2.757", "move_off_the_site_ang": 0.01, "bader_charge_e": 0.3, "gap_on_a_mesh_that_misses_the_band_edges_eV": 1.07}}, {"height_ang": -7.59, "role": "the reference", "stands_at_eV": 0.0, "r2SCAN": {"without_the_guest": {"neighbours_ang": "4 Sb at 2.656"}, "neighbours_ang": "2 Sb at 2.752, 2 Sb at 2.758", "move_off_the_site_ang": 0.01, "bader_charge_e": 0.3, "gap_on_a_mesh_that_misses_the_band_edges_eV": 1.12}}], "clean_fault_r2SCAN": {"energy_mJ_per_m2": 201, "expansion_along_the_normal_ang": 0.016, "volume_for_each_site_ang3": 28.86}, "perfect_crystal_r2SCAN": {"space_group": "F-43m (216)", "unstrained_cell_to_which_the_indices_refer": {"a_ang": 6.133, "b_ang": 6.133, "c_ang": 6.133, "alpha": 90.0, "beta": 90.0, "gamma": 90.0}, "bulk_modulus_at_fixed_shape_and_sites_GPa": 54, "unstrained_gap_on_its_own_denser_mesh_eV": 0.44}, "structures_r2SCAN": {"about": "The atoms are those nearest the guest, in Å from it, with z along the fault's normal.", "cell_ang": [[8.673, -6.133, 0.0], [8.673, 6.133, 0.0], [0.0, 0.0, 34.724]], "at_a_height_of_-0.99_ang": ["Cd 0.000 0.000 0.000", "Ga -0.004 -1.481 2.025", "Sb 2.241 1.606 -0.156", "Sb -2.244 1.604 -0.155", "Sb -0.004 -1.485 -2.334", "Sb -0.002 -0.055 4.290", "Ga 2.158 -2.969 -2.292", "Sb 2.169 -3.023 2.213", "Ga -2.165 -2.970 -2.292", "Sb -2.175 -3.024 2.213", "Ga 4.350 0.022 0.032", "Ga -4.354 0.022 0.032", "Sb 2.191 3.163 2.192", "Sb -2.197 3.164 2.192", "Ga -0.003 0.067 -4.447", "Ga 2.210 3.213 -2.253", "Ga -2.217 3.212 -2.252"], "at_the_reference": ["Cd 0.000 0.000 0.000", "Sb 2.235 1.605 -0.013", "Sb -2.241 1.601 -0.014", "Sb -0.006 -1.583 -2.259", "Sb -0.006 -1.593 2.253", "Ga -0.006 0.013 4.329", "Ga 4.348 0.051 -0.012", "Ga 2.157 -3.080 2.187", "Ga -2.169 -3.080 2.186", "Ga 2.154 -3.073 -2.213", "Ga -4.357 0.051 -0.011", "Ga -2.165 -3.073 -2.212", "Ga -0.004 -0.022 -4.367", "Ga 2.203 3.103 2.144", "Ga -2.215 3.102 2.141", "Ga 2.202 3.104 -2.171", "Ga -2.212 3.103 -2.169"]}, "run_times": ["r²SCAN relaxation of the perfect crystal, in VASP (2 atoms): 129 s on 16 vCPUs (AMD EPYC).", "a search of a boundary's structures on the learned potential PET-MAD (32 atoms): 47 s on 16 vCPUs (AMD EPYC).", "r²SCAN relaxation of a fault, with single points of it and of the perfect crystal, in VASP (32 atoms): 2,581 s on 32 vCPUs (AMD EPYC).", "a search of a guest's sites and forms on the learned potential PET-MAD (128 atoms): 69 s on 16 vCPUs (AMD EPYC).", "r²SCAN runs of the wide cell without a guest, in VASP, 2 runs (128 atoms): 305 to 2,312 s each on 32 vCPUs (AMD EPYC, Intel Xeon).", "r²SCAN relaxation and single point of a guest at one site, in VASP, 4 runs (128 atoms): 957 to 1,936 s each on 32 vCPUs (AMD EPYC, Intel Xeon).", "HSE06 single points on r²SCAN's structures, in VASP, 3 runs (128 atoms): 1,047 to 1,332 s each on 32 vCPUs (AMD EPYC).", "PBEsol search for the perfect crystal's volume, in VASP (2 atoms): 32 s on 16 vCPUs (AMD EPYC).", "PBEsol single points on r²SCAN's structures, in VASP, 3 runs (128 atoms): 171 to 180 s each on 32 vCPUs (AMD EPYC, Intel Xeon)."]}